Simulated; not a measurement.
{"material": "Ibam SiSe₂(110) on F-43m ZnS(110)", "family": "junctions of semiconductors and insulators", "design": {"substrate": "ZnS", "film": "SiSe2", "fit": 1}, "method": "One abrupt interface between two stoichiometric slabs in vacuum, at 0 K, with the film strained to the substrate. Indices are on the axes of each space group's standard setting. Each crystal was relaxed beforehand in r²SCAN+rVV10 in VASP. The learned potential PET-MAD ranked its faces and endings, and with D3 chose the arrangement, and but for magnetic metals and some other magnets set the film's thinning and inner displacements and each slab's far face, which DFT holds as they are. r²SCAN+rVV10 in our DFT code (PAW, 480 eV, dipole correction) relaxed up to 6 Å on each side of the interface, and the same atoms of each slab alone, for up to three pairs of endings. The values are those of the pair with the highest work of separation less the cost of its two cuts, which is the potential's less what the bare slabs gain in DFT. Band edges are those of the unstrained bulk crystals in HSE06, plus any spin–orbit shift from r²SCAN in VASP, lined up by the atoms' potentials in each slab's middle, and followed to the interface along any field there.", "check_against_measurements": {"summary": "The valence offsets were compared with published measurements on 103 pairs, whatever face was measured, and the conduction offsets on 40, many of them derived from measured gaps. They were 0.91 and 0.93 eV off (root mean square). Half of the valence offsets were within 0.38 eV, but 19 missed by over 1 eV, and the worst by 3.9 eV. Sorted afterwards, those with a face that is said to be made neutral by a partly filled plane, or with a warning of a field, did no better than predicting no change, and those with a gap of over 6 eV were about 1.2 eV off. The work and the dipole are unchecked. About a fifth of the library was added after this comparison: most of its magnets, ordered alloys and semimetals, every crystal of over 24 atoms, and those with Pr, Nd or a noble gas.", "properties": {"valence offset": {"bar": "missed, with a mean error in a change of 0.92 eV, against a bar of 0.35 and 1.76 for predicting no change", "least_change_taken_as_resolved": "0.95 eV"}, "conduction offset": {"bar": "missed, with a mean error in a change of 0.70 eV, against a bar of 0.35 and 1.42 for predicting no change", "least_change_taken_as_resolved": "0.95 eV"}}}, "known_limit": "Our DFT code often warns that a k-mesh, which is shifted off Γ, lacks the crystal's symmetry. For 107 bulk crystals with that warning, the HSE06 gaps were within 0.1 eV of VASP's. Its effect on the slabs is untested.", "warnings": ["Nothing tests how far the two crystals would react in time, or whether this interface could be grown. Other faces, endings or oxygen contents can give very different values."], "substrate": {"formula": "ZnS", "space_group": "F-43m", "lattice_lengths_A": [5.37, 5.37, 5.37], "face": "(110)", "cells_in_the_ending": 1, "outer_planes_before_relaxing": "ZnS, ZnS at 1.9 Å", "on_the_relaxed_bare_face": "each element's outermost atom lies at a depth of 0.0 Å for S and 0.6 Å for Zn", "hse06_gap_eV": 3.4, "r2scan_rvv10_gap_without_spin_orbit_coupling_eV": 2.7, "spin_orbit_coupling_included": true, "bare_ionisation_energy_eV": 6.79, "bare_electron_affinity_eV": 3.39}, "film": {"formula": "SiSe2", "space_group": "Ibam", "lattice_lengths_A": [6.008, 9.642, 5.851], "face": "(110)", "cells_in_the_ending": 1, "outer_planes_before_relaxing": "Se, Se at 1.3 Å, Si₂ at 1.7 Å, Se at 2.2 Å", "on_the_relaxed_bare_face": "each element's outermost atom lies at a depth of 0.0 Å for Se and 1.7 Å for Si", "note": "The lattice lengths are the unstrained crystal's, and the bare levels the strained film's.", "hse06_gap_eV": 2.66, "r2scan_rvv10_gap_without_spin_orbit_coupling_eV": 2.04, "spin_orbit_coupling_included": true, "bare_ionisation_energy_eV": 6.21, "bare_electron_affinity_eV": 3.55}, "fit": "3 cells of SiSe₂(110) on 5 of ZnS(110), with [1-11] along [1-1-2], in 102.0 Å² and 172 atoms; the film is strained by +3.6% and −1.2% in the plane and −0.1% along its normal", "values": {"valence_offset_eV": 0.02, "conduction_offset_eV": -0.72, "work_of_separation_J_per_m2": 0.27, "shortest_distance_across_A": 2.79, "interface_dipole_eV": -0.56, "alignment": "between types I and II, as the two valence edges are nearly level"}, "standard_errors": {}, "definitions": {"valence_offset_eV": "The film's valence edge less the substrate's.", "conduction_offset_eV": "The film's conduction edge less the substrate's.", "work_of_separation_J_per_m2": "The energy to part the interface into two relaxed slabs, with the film still strained.", "shortest_distance_across_A": "The shortest distance between an atom of the substrate and one of the film.", "interface_dipole_eV": "How far joining raises the film's levels against the substrate's, from where a common vacuum level puts them."}, "search": ["the learned potential PET-MAD, with D3's dispersion, relaxed 32 placings, and has a work of separation of 0.30 J/m² for this one", "ZnS ends, before relaxing and in one cell of its face, in ZnS, ZnS at 1.9 Å", "SiSe₂ ends, before relaxing and in one cell of its face, in Se, Se at 1.3 Å, Si₂ at 1.7 Å, Se at 2.2 Å"], "other_endings": [], "bonding": "shortest distance across 2.79 Å (Se–Zn, the film's atom first); contacts within 1.17 times their covalent radii and 0.7 Å of both atoms' shortest: Se–Zn 2.0 per nm² at 2.79–2.82 Å", "structure": {"cell_A": [[3.798, 5.37, 0.0], [-11.392, 10.741, 0.0], [0.0, 0.0, 51.2]], "symbols": "Zn S Zn S Zn S Zn S Zn S Zn S Zn S Zn S Zn S Zn S Zn S Zn S Zn S Zn S Zn S Zn S Zn S Zn S Zn S Zn S Zn S Zn S Zn S Zn S Zn S Zn S Zn S Zn S Zn S Zn S Zn S Zn S Zn S Zn S Zn S Zn S Zn S Zn S Zn S Zn S Zn S Zn S Zn S Zn S Zn S Zn S Zn S Zn S Zn S Zn S Se Se Si Si Se Se Se Se Si Si Se Se Se Se Si Si Se Se Se Se Si Si Se Se Se Se Si Si Se Se Se Se Si Si Se Se Se Se Si Si Se Se Se Se Si Si Se Se Se Se Si Si Se Se Se Se Si Si Se Se Se Se Si Si Se Se Se Se Si Si Se Se", "substrate_atoms": 100, "positions_from_the_learned_potential_A": [[-5.7, 13.81, 7.18], [-7.6, 9.49, 6.62], [-7.59, 10.74, 8.56], [-5.7, 12.08, 8.66], [-5.7, 13.44, 10.56], [-7.59, 14.79, 10.51], [-7.6, 10.74, 12.43], [-5.7, 12.08, 12.43], [-5.7, 13.43, 14.33], [-7.6, 9.4, 14.33], [-7.6, 10.74, 16.23], [-5.7, 12.08, 16.23], [-5.7, 13.43, 18.13], [-7.6, 14.77, 18.13], [-7.6, 10.75, 20.02], [-5.69, 12.09, 20.05], [-5.69, 13.37, 22.03], [-7.58, 14.75, 21.91], [-7.61, 10.98, 23.59], [-5.69, 12.12, 23.96], [-1.9, 8.44, 7.18], [-3.8, 4.12, 6.62], [-3.8, 5.37, 8.56], [-1.9, 6.71, 8.66], [-1.9, 8.07, 10.56], [-3.8, 9.42, 10.51], [-3.8, 5.37, 12.43], [-1.9, 6.71, 12.43], [-1.9, 8.06, 14.33], [-3.8, 4.03, 14.33], [-3.8, 5.37, 16.23], [-1.9, 6.71, 16.23], [-1.9, 8.06, 18.13], [-3.8, 9.4, 18.13], [-3.79, 5.37, 20.02], [-1.9, 6.73, 20.05], [-1.87, 8.01, 22.03], [-3.77, 9.38, 21.89], [-3.81, 5.74, 23.43], [-1.88, 6.75, 23.96], [-5.7, 8.44, 7.18], [-3.8, 9.49, 6.62], [-3.8, 10.74, 8.56], [-5.7, 6.71, 8.66], [-5.7, 8.07, 10.56], [-7.59, 9.42, 10.51], [-3.8, 10.74, 12.43], [-5.7, 6.71, 12.43], [-5.7, 8.06, 14.33], [-3.8, 9.4, 14.33], [-3.8, 10.74, 16.23], [-5.7, 6.71, 16.23], [-5.7, 8.06, 18.13], [-7.6, 9.4, 18.13], [-3.79, 10.75, 20.01], [-5.69, 6.73, 20.02], [-5.71, 8.1, 21.93], [-7.62, 9.41, 21.92], [-3.79, 11.08, 23.4], [-5.71, 6.86, 23.85], [1.9, 3.07, 7.18], [-7.6, 14.86, 6.62], [-7.59, 16.11, 8.56], [-9.49, 12.08, 8.66], [1.9, 2.7, 10.56], [0.0, 4.05, 10.51], [3.8, 5.37, 12.43], [-9.49, 12.08, 12.43], [1.9, 2.69, 14.33], [-7.6, 14.77, 14.33], [0.0, 0.0, 16.23], [-9.49, 12.08, 16.23], [1.9, 2.69, 18.13], [-0.0, 4.03, 18.13], [0.0, 0.01, 20.01], [-9.49, 12.1, 20.03], [1.9, 2.69, 21.96], [0.01, 4.04, 21.89], [0.0, 0.36, 23.38], [-9.51, 12.19, 23.9], [-1.9, 3.07, 7.18], [-0.0, 4.12, 6.62], [0.0, 5.37, 8.56], [1.9, 6.71, 8.66], [-1.9, 2.7, 10.56], [-3.8, 4.05, 10.51], [-0.0, 5.37, 12.43], [1.9, 6.71, 12.43], [-1.9, 2.69, 14.33], [-0.0, 4.03, 14.33], [-0.0, 5.37, 16.23], [1.9, 6.71, 16.23], [-1.9, 2.69, 18.13], [-3.8, 4.03, 18.13], [0.0, 5.39, 20.01], [1.9, 6.73, 20.04], [-1.89, 2.68, 21.99], [-3.8, 4.02, 21.93], [0.06, 5.61, 23.56], [1.93, 6.81, 23.92], [-3.18, 4.46, 44.58], [0.09, 6.3, 43.26], [-4.07, 5.69, 42.88], [-2.82, 3.0, 42.87], [-0.64, 2.39, 42.52], [-3.7, 4.23, 41.16], [-0.64, 6.4, 39.49], [-1.19, 2.83, 38.24], [0.96, 2.23, 37.78], [-0.33, 4.9, 37.78], [-4.5, 4.3, 37.31], [-1.25, 6.1, 36.07], [-1.61, 2.53, 34.4], [-0.89, 9.71, 33.15], [-2.54, 3.73, 32.68], [-3.82, 6.41, 32.69], [-1.67, 5.8, 32.22], [-2.22, 2.24, 30.98], [-1.8, 9.78, 29.35], [-2.38, 6.24, 28.04], [-0.22, 5.63, 27.6], [1.14, 2.96, 27.49], [0.69, 7.68, 27.23], [-0.04, 4.12, 25.89], [3.14, 4.46, 44.58], [-8.77, 11.67, 43.26], [2.26, 5.69, 42.88], [-7.88, 13.74, 42.87], [-5.7, 13.13, 42.52], [2.63, 4.23, 41.16], [-9.51, 11.77, 39.49], [-6.26, 13.57, 38.24], [-7.9, 7.6, 37.78], [-9.19, 10.27, 37.78], [1.83, 4.3, 37.31], [-10.11, 11.48, 36.07], [-6.67, 13.27, 34.4], [1.64, 4.34, 33.15], [-7.6, 14.47, 32.68], [2.51, 6.41, 32.69], [-10.53, 11.17, 32.22], [-7.28, 12.98, 30.98], [0.78, 4.39, 29.23], [0.3, 0.86, 27.75], [-8.87, 11.11, 27.48], [-7.6, 8.38, 27.59], [-8.04, 13.21, 27.16], [-8.49, 9.57, 25.82], [-5.72, 9.83, 44.58], [-6.24, 6.3, 43.26], [-6.6, 11.06, 42.88], [-5.35, 8.37, 42.87], [-3.17, 7.76, 42.52], [-6.23, 9.6, 41.16], [-3.18, 11.77, 39.49], [-3.73, 8.2, 38.24], [-1.57, 7.6, 37.78], [-2.86, 10.27, 37.78], [-7.03, 9.67, 37.31], [-3.78, 11.48, 36.07], [-4.14, 7.9, 34.4], [-7.22, 9.71, 33.15], [-5.07, 9.1, 32.68], [-6.35, 11.78, 32.69], [-4.2, 11.17, 32.22], [-4.75, 7.61, 30.98], [-8.04, 9.9, 29.24], [-4.77, 11.71, 27.92], [-2.59, 11.06, 27.64], [-1.46, 8.3, 27.65], [-5.43, 7.76, 27.36], [-2.26, 9.58, 25.93]], "relaxed_positions_A": [[-5.7, 13.81, 7.18], [-7.6, 9.49, 6.62], [-7.59, 10.74, 8.56], [-5.7, 12.08, 8.66], [-5.7, 13.44, 10.56], [-7.59, 14.79, 10.51], [-7.6, 10.74, 12.43], [-5.7, 12.08, 12.43], [-5.7, 13.43, 14.33], [-7.6, 9.4, 14.33], [-7.6, 10.74, 16.23], [-5.7, 12.08, 16.23], [-5.7, 13.43, 18.13], [-7.6, 14.77, 18.13], [-7.6, 10.75, 20.01], [-5.69, 12.09, 20.05], [-5.69, 13.38, 22.03], [-7.58, 14.75, 21.91], [-7.61, 10.99, 23.57], [-5.69, 12.12, 23.97], [-1.9, 8.44, 7.18], [-3.8, 4.12, 6.62], [-3.8, 5.37, 8.56], [-1.9, 6.71, 8.66], [-1.9, 8.07, 10.56], [-3.8, 9.42, 10.51], [-3.8, 5.37, 12.43], [-1.9, 6.71, 12.43], [-1.9, 8.06, 14.33], [-3.8, 4.03, 14.33], [-3.8, 5.37, 16.23], [-1.9, 6.71, 16.23], [-1.9, 8.06, 18.13], [-3.8, 9.4, 18.13], [-3.79, 5.37, 20.02], [-1.9, 6.73, 20.05], [-1.88, 8.01, 22.03], [-3.77, 9.38, 21.9], [-3.82, 5.73, 23.44], [-1.88, 6.75, 23.98], [-5.7, 8.44, 7.18], [-3.8, 9.49, 6.62], [-3.8, 10.74, 8.56], [-5.7, 6.71, 8.66], [-5.7, 8.07, 10.56], [-7.59, 9.42, 10.51], [-3.8, 10.74, 12.43], [-5.7, 6.71, 12.43], [-5.7, 8.06, 14.33], [-3.8, 9.4, 14.33], [-3.8, 10.74, 16.23], [-5.7, 6.71, 16.23], [-5.7, 8.06, 18.13], [-7.6, 9.4, 18.13], [-3.79, 10.75, 20.0], [-5.69, 6.73, 20.03], [-5.71, 8.1, 21.93], [-7.62, 9.41, 21.92], [-3.78, 11.07, 23.4], [-5.71, 6.87, 23.87], [1.9, 3.07, 7.18], [-7.6, 14.86, 6.62], [-7.59, 16.11, 8.56], [-9.49, 12.08, 8.66], [1.9, 2.7, 10.56], [0.0, 4.05, 10.51], [3.8, 5.37, 12.43], [-9.49, 12.08, 12.43], [1.9, 2.69, 14.33], [-7.6, 14.77, 14.33], [0.0, 0.0, 16.23], [-9.49, 12.08, 16.23], [1.9, 2.69, 18.13], [0.0, 4.03, 18.13], [0.0, 0.01, 20.01], [-9.49, 12.1, 20.04], [1.9, 2.69, 21.97], [0.01, 4.04, 21.89], [0.0, 0.35, 23.38], [-9.51, 12.2, 23.91], [-1.9, 3.07, 7.18], [-0.0, 4.12, 6.62], [0.0, 5.37, 8.56], [1.9, 6.71, 8.66], [-1.9, 2.7, 10.56], [-3.8, 4.05, 10.51], [0.0, 5.37, 12.43], [1.9, 6.71, 12.43], [-1.9, 2.69, 14.33], [0.0, 4.03, 14.33], [0.0, 5.37, 16.23], [1.9, 6.71, 16.23], [-1.9, 2.69, 18.13], [-3.8, 4.03, 18.13], [0.0, 5.39, 20.0], [1.9, 6.73, 20.04], [-1.89, 2.69, 22.0], [-3.8, 4.02, 21.93], [0.06, 5.62, 23.54], [1.93, 6.82, 23.93], [-3.25, 4.5, 44.58], [0.02, 6.34, 43.25], [-4.14, 5.73, 42.87], [-2.88, 3.04, 42.86], [-0.7, 2.43, 42.52], [-3.76, 4.27, 41.15], [-0.71, 6.44, 39.49], [-1.26, 2.88, 38.24], [0.89, 2.27, 37.77], [-0.39, 4.95, 37.78], [-4.57, 4.34, 37.31], [-1.32, 6.15, 36.06], [-1.68, 2.57, 34.39], [-0.96, 9.75, 33.15], [-2.6, 3.77, 32.68], [-3.89, 6.45, 32.69], [-1.74, 5.84, 32.22], [-2.28, 2.28, 30.97], [-1.79, 9.78, 29.36], [-2.37, 6.23, 28.06], [-0.22, 5.63, 27.6], [1.15, 2.96, 27.5], [0.69, 7.68, 27.23], [-0.03, 4.11, 25.89], [3.08, 4.5, 44.58], [-8.84, 11.71, 43.25], [2.19, 5.73, 42.87], [-7.95, 13.78, 42.86], [-5.77, 13.17, 42.52], [2.56, 4.27, 41.15], [-9.57, 11.81, 39.49], [-6.32, 13.62, 38.24], [-7.97, 7.64, 37.77], [-9.25, 10.32, 37.78], [1.76, 4.34, 37.31], [-10.18, 11.52, 36.06], [-6.74, 13.31, 34.39], [1.57, 4.38, 33.15], [-7.67, 14.51, 32.68], [2.44, 6.45, 32.69], [-10.6, 11.21, 32.22], [-7.35, 13.02, 30.97], [0.79, 4.39, 29.24], [0.31, 0.86, 27.79], [-8.87, 11.1, 27.49], [-7.61, 8.37, 27.59], [-8.04, 13.21, 27.17], [-8.51, 9.56, 25.83], [-5.78, 9.87, 44.58], [-6.3, 6.34, 43.25], [-6.67, 11.1, 42.87], [-5.42, 8.41, 42.86], [-3.24, 7.8, 42.52], [-6.3, 9.64, 41.15], [-3.24, 11.81, 39.49], [-3.79, 8.25, 38.24], [-1.64, 7.64, 37.77], [-2.92, 10.32, 37.78], [-7.1, 9.71, 37.31], [-3.85, 11.52, 36.06], [-4.21, 7.94, 34.39], [-7.29, 9.75, 33.15], [-5.14, 9.14, 32.68], [-6.42, 11.82, 32.69], [-4.27, 11.21, 32.22], [-4.82, 7.65, 30.97], [-8.03, 9.89, 29.25], [-4.76, 11.7, 27.94], [-2.58, 11.06, 27.64], [-1.46, 8.29, 27.65], [-5.43, 7.76, 27.36], [-2.25, 9.57, 25.92]], "largest_force_eV_per_A": 0.017}, "run_times": ["structure search with the learned potential PET-MAD and D3 (172 atoms): 301 s on 16 vCPUs (AMD EPYC).", "r²SCAN+rVV10 potentials and edges of a bulk crystal in our DFT code, 2 runs (2 to 6 atoms): 4 to 6 s each on 16 vCPUs (AMD EPYC).", "HSE06 band edges of a bulk crystal in our DFT code, 2 runs (2 to 6 atoms): 9 to 11 s each on 16 vCPUs (AMD EPYC, Intel Xeon).", "r²SCAN+rVV10 relaxation of a slab in our DFT code, 3 runs (72 to 172 atoms): 52 to 363 s each on 16 vCPUs (AMD EPYC).", "r²SCAN+rVV10 single point of a slab in our DFT code, 3 runs (72 to 172 atoms): 50 to 338 s each on 16 vCPUs (AMD EPYC, Intel Xeon)."]}